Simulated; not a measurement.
{"title": "B dissolved in Au, between its sites and at its vacancies", "series": ["B in elemental metals, at vacancies", "B in elemental metals, between the sites", "Light impurities in Au, at vacancies", "Light impurities in Au, between the sites"], "method": "Plane-wave PAW DFT in VASP 6.6.1, in a neutral periodic cell of the ideal crystal, of fixed size, with no spin–orbit coupling. The supercells have no spin, though PBEsol tested the guest's main structures for a moment. The learned potentials PET-MAD-S 1.6 and PET-OMat-S 1.0 proposed structures and shaped the optimiser's steps, and give none of the values. r²SCAN relaxed them with quicker settings: a coarse 2×2×2 k-mesh, a smearing of 0.2 eV, a cutoff of 400 eV, and softer PAW datasets, some with fewer semicore shells. Those also gave the guest's force constants, by central differences with the host held still. Its final energies are single points at 500 eV, with the recommended or harder datasets, on a 5×5×5 mesh in the coarse mesh's density (Harris's energy), extrapolated from a smearing of 0.1 eV to none. For those each structure was given any symmetry that it had within 0.1 Å, and stretched to those datasets' lattice, which was relaxed at 800 eV. r²SCAN+rVV10, PBEsol and RPBE gave single points at those structures on the coarse mesh, stretched to each one's own lattice (for r²SCAN+rVV10 only to first order, by the pressure), and take r²SCAN's correction for the mesh and its force constants. Each relaxed its own gases and elements.", "search": "Each potential relaxed the guest from starts all over the crystal and within 2.8 Å of each vacancy, and shook the lowest forms. r²SCAN screened the unlike low ones by single points, and relaxed the likeliest. A lower form can be missed, and the guest meets no other defect or guest. Twenty random cases were searched again, harder and from another seed but with the same potentials. They gave no lower interstitial, and one trap that was 0.04 eV lower. ", "definitions": "A solution energy is that of putting one guest atom in the crystal, in the lowest form found, and is positive where that costs energy. It's static unless it has the zero-point energies, of the guest and the gas alone. At a vacancy the guest may take the empty site or lie beside it, and the removed atom joins the host. A binding energy is that gained when an interstitial guest meets a vacancy that is already there. A solubility is the guests per host atom in equilibrium with 1 bar of each named gas, for an ideal gas and guests that don't meet. Above about −2 it only says how far the guest's activity must fall for the solution to be dilute, and any compound that the guest forms with the host would cap it. Values at a temperature count the guest's own harmonic vibrations and its equivalent places, but not the host's vibrations, expansion, melting or changes of phase, which can be worth a decade or two. A relaxation volume is the defect's swelling of the crystal at a fixed shape: the rise in the cell's pressure times its volume, over the bulk modulus for an even scaling of the perfect crystal. A free crystal's can differ much where the crystal is anisotropic or its atoms shift under pressure, and a small one even in sign. The strain energy is roughly what the even swelling would release, and hasn't been taken off.", "known_errors": "The main method was set against measurements of B, C, N or O in metals, few of which are the metals of chips: 4 heats of solution were off by 35% on average (0.32 eV, at worst 0.76, and 1 too high), and their changes between hosts by 29%, with the right sign in 3 of the 3 large ones; 3 heats of solution under −2 eV were off by 3% on average (0.18 eV, at worst 0.25, and 2 too high), and their changes between hosts by 15%, with the right sign in 2 of the 2 large ones; 3 solubilities were off by 1.6 decades on average (at worst 1.6, and 1 too high). That missed our marks for the heats of solution. Any other quantity here is unchecked. In tests, a still finer mesh moved solution and binding energies by up to 0.07 eV (6%) in eight cases, harder datasets at 600 eV by up to 0.04 eV (1%) in six, and a self-consistent density moved five solution energies by up to 0.03 eV (1%). Seventeen metals' vacancies were within 3% of a second program's. The fine mesh's own correction can be 0.6 eV (20 to 60%), so the other methods, which borrow it, aren't wholly independent. The cell's size wasn't tested. Relaxation volumes come from the coarse mesh, and were up to 12% off for five interstitials, and probably about 20% for copper's vacancy, though one doubtful test gave 50%.", "host": {"name": "Au", "structure": "face-centred cubic", "space_group": "Fm-3m (225)", "r²SCAN lattice constants, Å": [4.127, 4.127, 4.127], "r²SCAN bulk modulus, under a uniform stretch with no relaxation, GPa": 154, "supercell": "108 sites, about 12 Å or more from their images"}, "forms": {"as an interstitial": {"solution energy, eV": {"from α-rhombohedral B": {"static": {"r²SCAN": 1.91, "r²SCAN+rVV10": 1.89, "PBEsol": 1.59, "RPBE": 1.77}}, "from B₂H₆, leaving H₂": {"static": {"r²SCAN": 2.03, "r²SCAN+rVV10": 1.92, "PBEsol": 1.65, "RPBE": 1.9}, "with zero-point energies": {"r²SCAN": 1.68, "r²SCAN+rVV10": 1.57, "PBEsol": 1.3, "RPBE": 1.56}}}, "agreement": "r²SCAN, r²SCAN+rVV10, PBEsol and RPBE put the static solution energy from α-rhombohedral B from 1.59 to 1.91 eV, a spread of 17% of r²SCAN's value.", "log₁₀ of the solubility in this form": {"under B₂H₆ and H₂": {"100 °C": {"r²SCAN": -19.2, "r²SCAN+rVV10": -17.7, "PBEsol": -14.1, "RPBE": -17.7}, "400 °C": {"r²SCAN": -8.2, "r²SCAN+rVV10": -7.4, "PBEsol": -5.5, "RPBE": -7.4}, "800 °C": {"r²SCAN": -3.0, "r²SCAN+rVV10": -2.5, "PBEsol": -1.3, "RPBE": -2.5}}}, "r²SCAN's lowest form": {"form": "The guest lies 2.06 Å from the nearest site, which is one of Au.", "guest's nearest atoms' distances, Å": {"Au": [2.18, 2.18, 2.18, 2.18, 2.18, 2.18]}, "guest's Bader charge, e": 0.44, "guest's Bader volume, Å³": 5.9, "quanta of the guest's vibrations, meV": [57, 57, 57], "relaxation volume, Å³": 8.9, "strain energy of the fixed cell, eV": 0.02, "atoms around the guest (x y z from it, Å)": "Au 0.00 0.00 -2.18; Au 0.00 0.00 2.18; Au -2.18 0.00 0.00; Au 2.18 0.00 0.00; Au 0.00 -2.18 0.00; Au 0.00 2.18 0.00; Au -2.08 -2.08 -2.08; Au -2.08 2.08 -2.08"}}, "at a vacancy": {"lone vacancy's formation energy, eV": {"r²SCAN": 0.42, "r²SCAN+rVV10": 0.59, "PBEsol": 0.65, "RPBE": 0.27}, "solution energy, with the making of the vacancy, eV": {"from α-rhombohedral B": {"static": {"r²SCAN": 2.15, "r²SCAN+rVV10": 2.3, "PBEsol": 2.12, "RPBE": 1.92}}, "from B₂H₆, leaving H₂": {"static": {"r²SCAN": 2.28, "r²SCAN+rVV10": 2.33, "PBEsol": 2.17, "RPBE": 2.05}, "with zero-point energies": {"r²SCAN": 1.92, "r²SCAN+rVV10": 1.98, "PBEsol": 1.83, "RPBE": 1.71}}}, "binding energy, eV": {"static": {"r²SCAN": 0.17, "r²SCAN+rVV10": 0.18, "PBEsol": 0.13, "RPBE": 0.12}, "with zero-point energies": {"r²SCAN": 0.17, "r²SCAN+rVV10": 0.17, "PBEsol": 0.12, "RPBE": 0.12}}, "agreement": "r²SCAN, r²SCAN+rVV10, PBEsol and RPBE put the static binding energy from 0.12 to 0.18 eV, a spread of 35% of r²SCAN's value.", "log₁₀ of the vacancies per host atom that would trap half of the guests": {"100 °C": {"r²SCAN": -3.1, "r²SCAN+rVV10": -3.1, "PBEsol": -2.4, "RPBE": -2.4}, "400 °C": {"r²SCAN": -2.0, "r²SCAN+rVV10": -2.0, "PBEsol": -1.7, "RPBE": -1.6}, "800 °C": {"r²SCAN": -1.6, "r²SCAN+rVV10": -1.6, "PBEsol": -1.3, "RPBE": -1.3}}, "log₁₀ of the solubility in this form, with vacancies in equilibrium": {"under B₂H₆ and H₂": {"100 °C": {"r²SCAN": -21.8, "r²SCAN+rVV10": -22.6, "PBEsol": -20.5, "RPBE": -19.0}, "400 °C": {"r²SCAN": -9.3, "r²SCAN+rVV10": -9.8, "PBEsol": -8.6, "RPBE": -7.8}, "800 °C": {"r²SCAN": -3.4, "r²SCAN+rVV10": -3.7, "PBEsol": -3.0, "RPBE": -2.5}}}, "in r²SCAN": {"form": "The guest lies 1.92 Å from the nearest site, which is one of Au. Site with no atom of its own within 0.7 Å: Au (2.2 Å from the guest).", "guest's nearest atoms' distances, Å": {"Au": [2.12, 2.12, 2.12, 2.12, 2.14]}, "guest's Bader charge, e": 0.54, "guest's Bader volume, Å³": 6.9, "quanta of the guest's vibrations, meV": [45, 67, 67], "relaxation volume, Å³": 2.1, "strain energy of the fixed cell, eV": 0.0, "atoms around the guest (x y z from it, Å)": "Au 0.26 -2.11 0.00; Au 0.26 2.11 0.00; Au 0.26 0.00 -2.11; Au 0.26 0.00 2.11; Au -2.14 0.00 0.00; Au -1.93 -2.05 -2.05; Au -1.93 2.05 -2.05; Au -1.93 -2.05 2.05; Au -1.93 2.05 2.05"}}}, "run_times": ["a perfect crystal, relaxed in r²SCAN in VASP, 4 runs (1 to 12 atoms): 52 to 417 s each on 32 vCPUs (AMD EPYC, Intel Xeon).", "a perfect crystal, relaxed in PBEsol in VASP, 3 runs (1 to 12 atoms): 42 to 209 s each on 32 vCPUs (AMD EPYC, Intel Xeon).", "a perfect crystal, relaxed in RPBE in VASP, 3 runs (1 to 12 atoms): 50 to 324 s each on 32 vCPUs (AMD EPYC).", "a perfect crystal, relaxed in r²SCAN+rVV10 in VASP, 3 runs (1 to 12 atoms): 89 to 400 s each on 32 vCPUs (AMD EPYC, Intel Xeon).", "a reference gas, relaxed in r²SCAN in VASP, with its vibrations, 2 runs (2 to 8 atoms): 197 to 926 s each on 16 vCPUs (AMD EPYC).", "a reference gas, relaxed in PBEsol in VASP, with its vibrations, 2 runs (2 to 8 atoms): 195 to 347 s each on 16 vCPUs (AMD EPYC).", "a reference gas, relaxed in RPBE in VASP, with its vibrations, 2 runs (2 to 8 atoms): 90 to 338 s each on 16 vCPUs (AMD EPYC).", "a reference gas, relaxed in r²SCAN+rVV10 in VASP, with its vibrations, 2 runs (2 to 8 atoms): 550 to 2,376 s each on 16 vCPUs (AMD EPYC).", "single points in r²SCAN and r²SCAN+rVV10 in VASP, with Bader charges by critic2, and r²SCAN's levels on the fine mesh, 5 runs (107 to 109 atoms): 1,828 to 3,426 s each on 32 vCPUs (AMD EPYC, Intel Xeon).", "a PBEsol single point in VASP, on the coarse mesh, 5 runs (107 to 109 atoms): 566 to 727 s each on 16 vCPUs (AMD EPYC, Intel Xeon).", "a RPBE single point in VASP, on the coarse mesh, 5 runs (107 to 109 atoms): 862 to 1,063 s each on 16 vCPUs (AMD EPYC, Intel Xeon).", "a search for forms and paths with the learned potential PET-MAD-S 1.6, which only proposes structures (109 atoms): 717 s on 8 vCPUs (AMD EPYC).", "a search for forms and paths with the learned potential PET-OMat-S 1.0, which only proposes structures (109 atoms): 467 s on 8 vCPUs (Intel Xeon).", "the choice of the next runs, with any further paths from the learned potential PET-MAD-S 1.6, 3 runs: 2 to 3 s each on 4 vCPUs (AMD EPYC).", "a r²SCAN single point in VASP, to screen a proposed structure, 9 runs (108 to 109 atoms): 595 to 1,680 s each on 16 vCPUs (AMD EPYC).", "a r²SCAN relaxation in VASP, with the guest's force constants, 4 runs (108 to 109 atoms): 1,620 to 2,190 s each on 32 vCPUs (AMD EPYC, Intel Xeon).", "a r²SCAN search for a saddle in VASP, with the guest's force constants and a descent to its ends (109 atoms): 6,609 s on 32 vCPUs (Intel Xeon).", "PBEsol single points in VASP, with and without spin, 3 runs (108 to 109 atoms): 1,858 to 2,921 s each on 16 vCPUs (AMD EPYC).", "a search for single sites' forms with the learned potential PET-MAD-S 1.6, which only proposes structures (107 atoms): 309 s on 4 vCPUs (AMD EPYC).", "a search for single sites' forms with the learned potential PET-OMat-S 1.0, which only proposes structures (107 atoms): 146 s on 4 vCPUs (AMD EPYC).", "a r²SCAN relaxation in VASP (107 atoms): 1,010 s on 32 vCPUs (Intel Xeon).", "a search for the guest's forms at a vacancy with the learned potential PET-MAD-S 1.6, which only proposes structures (108 atoms): 601 s on 8 vCPUs (AMD EPYC).", "a search for the guest's forms at a vacancy with the learned potential PET-OMat-S 1.0, which only proposes structures (108 atoms): 373 s on 8 vCPUs (AMD EPYC)."]}